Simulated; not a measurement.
{"property": "segregation of a dopant, solute or vacancy to a planar fault", "host": "SiC", "host_structure": "4H", "fault": "triple Shockley stacking fault (5,3) on (0 0 0 1)", "guest": "Si on a site of C, neutral", "series": ["Guests on sites of C at the triple Shockley stacking fault (5,3) on (0 0 0 1) in 4H-SiC"], "definition": "A segregation energy is that of the cell with the guest at a site, less that with it at the reference, 13.5 Å from the fault's middle. A negative one means that the fault binds the guest. The fault's numbers are Zhdanov's, counted towards the Si face. The record is for this charge alone, which needn't be the stable one. The perfect crystal has two unlike sites, and the reference is the lower, which is cubic. Far from the fault the hexagonal one lies 0.043 eV higher in r²SCAN, and that much of such a site's energy isn't the fault's doing.", "method": "r²SCAN in VASP 6.6.1, with plane waves and PAW, in a fixed periodic cell of 288 sites, in which the faults lie 30 Å apart and the guest 10.7 Å from its images. The learned potential PET-MAD, which knows no charge, relaxed 24 starts, with the guest or its neighbours pushed off each site. r²SCAN relaxed every atom, from each ideal site, shaken and without symmetry. It took the PAW files C and Si, and our own optimiser moved the atoms. Any Bader charges are critic2's, on VASP's grid, and any moments are within the PAW spheres. The plane waves had a cutoff of 500 eV, with Gaussian smearing of 0.01 eV, and energies are taken to zero width. The k-mesh was 2×2×1, shifted off Γ. Each final structure was run with and without spin, unless it had closed shells and a gap of over 0.4 eV, and the lower state kept. HSE06 and PBEsol repeated the main sites as single points on r²SCAN's structures, at 500 and 500 eV. The structures were scaled by 1.001 for PBEsol, which brings the pure host to that functional's own volume. HSE06 began from r²SCAN's spin, at the one k-point (¼, ¼, ¼) and with a coarser grid for the orbitals, and its energies add r²SCAN's change from those to its own mesh and grid. There is no spin–orbit coupling, and no vibration or temperature. Neighbours are listed out to 2.30 Å, or to 1.22 times the nearest one's distance if that is more. The clean fault's and the perfect crystal's values are from smaller cells, with their own meshes and cutoffs.", "known_errors": "No segregation energy has been checked against a measurement. Wider or longer cells moved ten guests' energies by 0.003 eV (3%) on average, and at most by 0.019. A search with about three times the starts, and harder shakes, changed one of 32 cases drawn at random by over 0.01 eV: an interstitial H, by 0.08. None of those guests had a lone pair. Any checks and tests that are quoted were made in another program, our DFT code, on like cells. On 33 cases in semiconductors, the two programs' segregation energies differed on average by 0.005 eV (2%) in r²SCAN and 0.004 (2%) in HSE06, and at most by 0.04 of 1.5 eV.", "segregation_energy_on_the_site_nearest_the_fault's_middle_eV": {"r2SCAN": 0.006, "HSE06": 0.006, "PBEsol": 0.006}, "agreement": "Every method is within 0.01 of zero.", "sites": [{"height_ang": 0.94, "segregation_energy_eV": {"r2SCAN": 0.006, "HSE06": 0.006, "PBEsol": 0.006}, "r2SCAN": {"without_the_guest": {"stacking": "cubic", "neighbours_ang": "4 Si at 1.885"}, "neighbours_ang": "4 Si at 2.146", "move_off_the_site_ang": 0.02, "gap_on_a_mesh_that_misses_the_band_edges_eV": 2.11}}, {"height_ang": -1.58, "segregation_energy_eV": {"r2SCAN": 0.034, "HSE06": 0.03, "PBEsol": 0.04}, "r2SCAN": {"without_the_guest": {"stacking": "cubic", "neighbours_ang": "3 Si at 1.883, 1 Si at 1.888"}, "neighbours_ang": "3 Si at 2.143, 1 Si at 2.150", "move_off_the_site_ang": 0.01, "gap_on_a_mesh_that_misses_the_band_edges_eV": 2.08}}, {"height_ang": 3.46, "segregation_energy_eV": {"r2SCAN": 0.034}, "r2SCAN": {"without_the_guest": {"stacking": "hexagonal", "neighbours_ang": "3 Si at 1.883, 1 Si at 1.893"}, "neighbours_ang": "3 Si at 2.142, 1 Si at 2.164", "move_off_the_site_ang": 0.0, "gap_on_a_mesh_that_misses_the_band_edges_eV": 2.1}}, {"height_ang": -4.09, "segregation_energy_eV": {"r2SCAN": 0.031}, "r2SCAN": {"without_the_guest": {"stacking": "cubic", "neighbours_ang": "3 Si at 1.883, 1 Si at 1.888"}, "neighbours_ang": "3 Si at 2.143, 1 Si at 2.150", "move_off_the_site_ang": 0.01, "gap_on_a_mesh_that_misses_the_band_edges_eV": 2.05}}, {"height_ang": 13.52, "role": "the reference", "stands_at_eV": 0.0, "r2SCAN": {"without_the_guest": {"stacking": "cubic", "neighbours_ang": "4 Si at 1.885"}, "neighbours_ang": "4 Si at 2.146", "move_off_the_site_ang": 0.02, "gap_on_a_mesh_that_misses_the_band_edges_eV": 2.09}}, {"height_ang": -14.15, "segregation_energy_eV": {"r2SCAN": 0.043}, "r2SCAN": {"without_the_guest": {"stacking": "hexagonal", "neighbours_ang": "3 Si at 1.883, 1 Si at 1.892"}, "neighbours_ang": "3 Si at 2.142, 1 Si at 2.162", "move_off_the_site_ang": 0.0, "gap_on_a_mesh_that_misses_the_band_edges_eV": 2.06}}], "relaxation_volume_at_the_reference_from_the_cell's_pressure_r2SCAN_ang3": 15.7, "clean_fault_r2SCAN": {"energy_mJ_per_m2": -3.8, "expansion_along_the_normal_ang": -0.014, "volume_for_each_site_ang3": 10.31}, "perfect_crystal_r2SCAN": {"space_group": "P6_3mc (186)", "unstrained_cell_to_which_the_indices_refer": {"a_ang": 3.076, "b_ang": 3.076, "c_ang": 10.071, "alpha": 90.0, "beta": 90.0, "gamma": 120.0}, "bulk_modulus_at_fixed_shape_and_sites_GPa": 228, "unstrained_gap_on_its_own_denser_mesh_eV": 2.61}, "structures_r2SCAN": {"about": "The atoms are those nearest the guest, in Å from it, with z along the fault's normal.", "cell_ang": [[9.228, -5.328, 0.0], [0.0, 10.655, 0.0], [-1.538, -0.888, 30.199]], "at_a_height_of_0.94_ang": ["Si 0.000 0.000 0.000", "Si -1.746 1.008 0.737", "Si 0.000 -2.015 0.737", "Si 1.745 1.008 0.737", "Si 0.000 0.000 -2.147", "C 1.575 2.727 0.019", "C 3.149 0.000 0.019", "C -1.574 -2.727 0.018", "C 1.575 -2.727 0.018", "C -3.149 0.000 0.018", "C -1.574 2.727 0.018", "C -1.578 -0.911 -2.572", "C 0.001 1.823 -2.572", "C 1.579 -0.911 -2.572", "Si 0.000 0.000 3.159", "C 1.578 0.911 2.608", "C -1.578 0.910 2.609", "C 0.000 -1.822 2.608"], "at_the_reference": ["Si 0.000 0.000 0.000", "Si -1.744 1.007 0.742", "Si 0.000 -2.013 0.741", "Si 1.744 1.007 0.742", "Si -0.001 -0.001 -2.147", "C -0.001 1.821 -2.564", "C 1.577 -0.911 -2.564", "C -1.578 -0.912 -2.564", "C 1.575 2.726 0.022", "C 3.149 0.001 0.022", "C -1.574 -2.728 0.022", "C 1.573 -2.728 0.022", "C -3.149 0.000 0.022", "C -1.575 2.726 0.022", "Si 0.001 0.000 3.162", "C -1.577 0.911 2.613", "C 0.001 -1.821 2.612", "C 1.578 0.911 2.613"]}, "run_times": ["r²SCAN relaxation of the perfect crystal, in VASP (8 atoms): 614 s on 16 vCPUs (AMD EPYC).", "r²SCAN relaxation of a fault, with single points of it and of the perfect crystal, in VASP (24 atoms): 585 s on 32 vCPUs (AMD EPYC).", "a search of a guest's sites and forms on the learned potential PET-MAD (288 atoms): 175 s on 16 vCPUs (Intel Xeon).", "r²SCAN runs of the wide cell without a guest, in VASP, 2 runs (288 atoms): 1,261 to 6,563 s each on 32 vCPUs (AMD EPYC).", "r²SCAN relaxation and single point of a guest at one site, in VASP, 6 runs (288 atoms): 2,774 to 4,112 s each on 32 vCPUs (AMD EPYC, Intel Xeon).", "HSE06 single points on r²SCAN's structures, in VASP, 3 runs (288 atoms): 2,790 to 3,086 s each on 32 vCPUs (AMD EPYC, Intel Xeon).", "PBEsol search for the perfect crystal's volume, in VASP (8 atoms): 41 s on 16 vCPUs (AMD EPYC).", "PBEsol single points on r²SCAN's structures, in VASP, 3 runs (288 atoms): 376 to 470 s each on 32 vCPUs (AMD EPYC)."]}